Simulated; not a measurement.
{"formula": "Ta5GaGe2", "space_group": "I4/mcm", "property": "plasma frequency and Fermi velocity", "method": {"name": "r²SCAN", "program": "The DFT code and BoltzTraP2 26.3.1", "known_error": "In our tests on 28 metals, its plasma frequencies missed the measured ones by 13% in the median and were mostly too high, most of all in the magnets Fe and FeSn, at 1.7 and 2.6 times the measured."}, "notes": ["BoltzTraP2 interpolated the bands from 560 irreducible k-points. The sums over the Fermi surface are at 300 K, without spin–orbit coupling. The plasma frequency is Drude's, unscreened. All electrons are taken to have one mean free path λ, which isn't calculated. Correlations that make electrons heavier are left out."], "values": {"plasma_frequency_eV": 2.97, "rms_fermi_velocity_1e5_m_per_s": 2.95, "resistivity_times_mean_free_path_1e-16_ohm_m2": 18.0, "lowest_plasma_frequency_eV": 2.72, "highest_plasma_frequency_eV": 3.4, "resistivity_times_mean_free_path_along_best_axis_1e-16_ohm_m2": 14.2, "resistivity_times_mean_free_path_along_worst_axis_1e-16_ohm_m2": 20.9}, "structure": {"cell": {"a": 10.134, "c": 5.136}, "sites": [["Ta", "4b", 0, 0.5, 0.25], ["Ta", "16k", 0.0755, 0.2226, 0], ["Ga", "4a", 0, 0, 0.25], ["Ge", "8h", 0.1657, 0.6657, 0]], "relaxed_in": "r²SCAN", "starting_structure": "a guess, made by putting other elements into a structure that a learned potential had relaxed, and scaling its cell"}, "ground_state": {"method": "r²SCAN", "program": "dft", "energy_above_hull_meV_per_atom": 24, "magnetic_order": "none"}, "notes_on_the_results": {"notes": ["The plasma frequency is 2.72 eV in the ab plane and 3.40 along c, with a root mean square of 2.97. On their own k-mesh, these sums have 0.64 states per eV and atom at the Fermi level.", "The resistivity times λ is 20.9 × 10⁻¹⁶ Ω m² in the ab plane and 14.2 along c, with a harmonic mean of 18.0.", "The remaining notes are on the crystal's structure and ground state.", "The crystal lies 24 meV per atom above another structure of this formula, one built by analogy with a form of Ta₅GaB₂, in space group I4/mcm too but with its atoms arranged differently.", "Spin–orbit coupling takes the ground state's density of states at the Fermi level from 0.63 to 0.49 per eV per atom."]}, "run_times": {"this_property": ["r²SCAN single point with band energies, 7 runs (16 atoms, 160 k-points): from 6 s (bands at 42 k-points) to 29 s (bands at 210 k-points) on 16 vCPUs, summing to 2.2 min.", "BoltzTraP2, band interpolation and Boltzmann transport, 4 runs (16 atoms, 7 bands): from 3 s (42 irreducible k-points) to 5 s (560 irreducible k-points) on 4 vCPUs (AMD EPYC), summing to 14 s.", "Together these used 36 vCPU-minutes."]}}